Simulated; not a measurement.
{"property": "segregation of a dopant, solute or vacancy to a planar fault", "host": "AlAs", "host_structure": "zinc-blende", "fault": "antiphase boundary on (1 1 0)", "guest": "Sn on a site of As, at a charge of −1", "series": ["Guests on sites of As at the antiphase boundary on (1 1 0) in zinc-blende AlAs"], "definition": "A segregation energy is that of the cell with the guest at a site, less that with it at the reference, 9.1 Å from the fault's middle. A negative one means that the fault binds the guest. The two elements change places across the boundary, so that as built like atoms bond, as many of each. As the clean fault relaxed, its two sides moved 0.4 Å sideways from the ideal structure's. The cell has a uniform background of opposite charge, and no free carriers. The record is for this charge alone, which needn't be the stable one.", "method": "r²SCAN, with plane waves and PAW, in a fixed periodic cell of 216 sites, in which the faults lie 18 Å apart and the guest 11.4 Å from its images. The learned potential PET-MAD, which knows no charge, relaxed 20 starts, with the guest or its neighbours pushed off each site. r²SCAN relaxed every atom, from each ideal site, shaken and without symmetry. The plane waves faded out smoothly about a cutoff of 390 eV, with Gaussian smearing of 0.01 eV, and energies are taken to zero width. The k-mesh was 2×2×1, shifted off Γ. The DFT code's search for lower electronic states ran on each final structure, and included magnetic ones. HSE06 and PBEsol repeated the main sites as single points on r²SCAN's structures, at 300 and 300 eV. The structures were scaled by 0.999 for PBEsol, which brings the pure host to that functional's own volume. There is no spin–orbit coupling, and no vibration or temperature. Neighbours are listed out to 3.00 Å, or to 1.22 times the nearest one's distance if that is more.", "known_errors": "No segregation energy has been checked against a measurement. Wider or longer cells moved ten guests' energies by 0.003 eV (3%) on average, and at most by 0.019. A search with about three times the starts, and harder shakes, changed one of 32 cases drawn at random by over 0.01 eV: an interstitial H, by 0.08. None of those guests had a lone pair.", "doubts": ["Some of these results are doubtful; see the notes after them."], "segregation_energy_on_the_site_nearest_the_fault's_middle_eV": {"r2SCAN": -0.842, "HSE06": -0.818, "PBEsol": -0.729}, "agreement": "The methods agree on the sign. They span 0.113, or 14% of their mean size.", "sites": [{"height_ang": -1.08, "segregation_energy_eV": {"r2SCAN": -0.842, "HSE06": -0.818, "PBEsol": -0.729}, "r2SCAN": {"without_the_guest": {"neighbours_ang": "1 As at 2.462, 2 Al at 2.484, 1 Al at 2.492"}, "neighbours_ang": "2 Al at 2.590, 1 Al at 2.600, 1 As at 2.619", "move_off_the_site_ang": 0.04, "gap_on_a_mesh_that_misses_the_band_edges_eV": 0.98}}, {"height_ang": -3.09, "segregation_energy_eV": {"r2SCAN": 0.084, "HSE06": 0.091, "PBEsol": 0.081}, "r2SCAN": {"without_the_guest": {"neighbours_ang": "1 Al at 2.444, 2 Al at 2.451, 1 Al at 2.462"}, "neighbours_ang": "3 Al at 2.553, 1 Al at 2.568", "move_off_the_site_ang": 0.02, "gap_on_a_mesh_that_misses_the_band_edges_eV": 1.04}}, {"height_ang": -5.05, "segregation_energy_eV": {"r2SCAN": -0.046}, "r2SCAN": {"without_the_guest": {"neighbours_ang": "2 Al at 2.458, 2 Al at 2.470"}, "neighbours_ang": "2 Al at 2.553, 1 Al at 2.571, 1 Al at 2.578", "move_off_the_site_ang": 0.03, "gap_on_a_mesh_that_misses_the_band_edges_eV": 1.23}}, {"height_ang": -7.09, "segregation_energy_eV": {"r2SCAN": 0.084}, "r2SCAN": {"without_the_guest": {"neighbours_ang": "2 Al at 2.454, 2 Al at 2.458"}, "neighbours_ang": "4 Al at 2.552", "move_off_the_site_ang": 0.0, "gap_on_a_mesh_that_misses_the_band_edges_eV": 1.3}}, {"height_ang": 9.09, "role": "the reference", "stands_at_eV": 0.0, "r2SCAN": {"without_the_guest": {"neighbours_ang": "2 Al at 2.460, 2 Al at 2.465"}, "neighbours_ang": "2 Al at 2.554, 2 Al at 2.567", "move_off_the_site_ang": 0.01, "gap_on_a_mesh_that_misses_the_band_edges_eV": 1.38}}], "clean_fault_r2SCAN": {"energy_mJ_per_m2": 978, "expansion_along_the_normal_ang": 0.1, "volume_for_each_site_ang3": 23.02}, "perfect_crystal_r2SCAN": {"space_group": "F-43m (216)", "unstrained_cell_to_which_the_indices_refer": {"a_ang": 5.679, "b_ang": 5.679, "c_ang": 5.679, "alpha": 90.0, "beta": 90.0, "gamma": 90.0}, "bulk_modulus_at_fixed_shape_and_sites_GPa": 76, "unstrained_gap_eV": 1.81}, "structures_r2SCAN": {"about": "The atoms are those nearest the guest, in Å from it, with z along the fault's normal.", "cell_ang": [[0.0, 11.358, 0.0], [-12.047, 0.0, 0.0], [0.0, 0.0, 36.341]], "at_a_height_of_-1.08_ang": ["Sn 0.000 0.000 0.000", "Al -2.114 -1.495 0.065", "Al 2.114 -1.496 0.064", "Al 0.000 1.626 -2.028", "As 0.001 1.261 2.296", "Al -1.981 2.663 2.087", "Al 1.982 2.664 2.087", "As -2.030 -2.741 -2.061", "As 2.032 -2.741 -2.062", "As 0.001 0.146 -4.026", "As 4.051 0.037 -0.027", "As -4.051 0.037 -0.027", "Al 0.001 -0.303 4.152", "As -2.024 3.019 -2.066", "As 2.025 3.019 -2.066", "Al -2.058 -3.051 2.045", "Al 2.058 -3.051 2.045"], "at_the_reference": ["Sn 0.000 0.000 0.000", "Al -2.077 1.486 0.000", "Al 2.077 1.486 0.000", "Al 0.000 -1.482 2.096", "Al 0.000 -1.482 -2.096", "As -4.038 0.007 0.000", "As 4.039 0.007 0.000", "As -2.026 -2.882 2.036", "As 2.027 -2.882 -2.036", "As -2.027 -2.883 -2.036", "As 2.027 -2.883 2.036", "As -2.039 2.885 -2.025", "As -2.039 2.886 2.025", "As 2.039 2.885 -2.025", "As 2.039 2.885 2.025", "As 0.000 -0.006 -4.091", "As 0.000 -0.006 4.091"]}, "notes_on_the_results": {"doubts": ["The two farthest sites differ by 0.084 eV, or 10% of the largest energy near the fault, so the reference is that uncertain."]}, "run_times": ["r²SCAN relaxation of the perfect crystal, in the DFT code (2 atoms): 7 s on 8 vCPUs (AMD EPYC).", "a search of a boundary's structures on the learned potential PET-MAD (36 atoms): 32 s on 16 vCPUs (AMD EPYC).", "r²SCAN relaxation of a fault, with single points of it and of the perfect crystal, in the DFT code (36 atoms): 266 s on 16 vCPUs (AMD EPYC).", "a search of a guest's sites and forms on the learned potential PET-MAD (216 atoms): 72 s on 16 vCPUs (Intel Xeon).", "r²SCAN runs of the wide cell without a guest, in the DFT code, 2 runs (216 atoms): 19 to 139 s each on 16 vCPUs (AMD EPYC).", "r²SCAN relaxation and single point of a guest at one site, in the DFT code, 5 runs (216 atoms): 260 to 426 s each on 16 vCPUs (AMD EPYC).", "HSE06 single points on r²SCAN's structures, in the DFT code (216 atoms): 2,907 s on 32 vCPUs (AMD EPYC 9755).", "PBEsol search for the perfect crystal's volume, in the DFT code (2 atoms): 4 s on 8 vCPUs (AMD EPYC).", "PBEsol single points on r²SCAN's structures, in the DFT code, 3 runs (216 atoms): 185 to 283 s each on 16 vCPUs (Intel Xeon 6975P-C)."]}